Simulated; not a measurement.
{"series": "The ideal strength of 2H crystals in tension along [0 0 0 1]", "what_changes": "the crystal", "about": "These values are gathered from the members' own records, and the series may have further members that aren't given here. A pair of members is compared in the methods that have both. The methods disagree on it if two put it in opposite orders, each by more than any stated margin, and it's otherwise too close to tell if one is within that margin. Signs are counted likewise. A percentage is null where the mean size is within the margin. Agreement between methods doesn't show that they're right.", "quantities": [{"quantity": "the peak stress, in GPa", "methods_and_checks": ["The ideal strength is the first peak of the true stress against the engineering strain, along a path that keeps the cell's periodicity and the symmetry that the load leaves. It is an upper bound for a crystal with no defects, and real ones usually fail far below it. Each functional followed its own path in VASP 6.6.1 (a patched build), but any value of HSE06's is an estimate from a single point. On the cases calculated so far, the main method missed its check against published measurements, most of them taken from abstracts or at second hand: the limit in tension should be at least the strength of the best whiskers, nanowires and sheets, and was 2.4 times that at the median of 31 axes. But it was over 10% below in 5, mostly fcc metals along [1 1 0], whose measurements are themselves doubtful. Over all, the order was right in 84% of the pairs whose measurements differ by over 30%. "], "members": [{"member": "2H-MoS2", "r2SCAN+rVV10": 1.8}, {"member": "2H-WS2", "r2SCAN+rVV10": 1.81}, {"member": "2H-WSe2", "r2SCAN+rVV10": 1.71, "rev-vdW-DF2": 1.53, "optB88-vdW": 1.59}]}, {"quantity": "the strain at the peak, in per cent", "methods_and_checks": ["The ideal strength is the first peak of the true stress against the engineering strain, along a path that keeps the cell's periodicity and the symmetry that the load leaves. It is an upper bound for a crystal with no defects, and real ones usually fail far below it. Each functional followed its own path in VASP 6.6.1 (a patched build), but any value of HSE06's is an estimate from a single point. On the cases calculated so far, the main method missed its check against published measurements, most of them taken from abstracts or at second hand: the limit in tension should be at least the strength of the best whiskers, nanowires and sheets, and was 2.4 times that at the median of 31 axes. But it was over 10% below in 5, mostly fcc metals along [1 1 0], whose measurements are themselves doubtful. Over all, the order was right in 84% of the pairs whose measurements differ by over 30%. "], "members": [{"member": "2H-MoS2", "r2SCAN+rVV10": 11.3, "rev-vdW-DF2": 10.0, "optB88-vdW": 12.5}, {"member": "2H-WS2", "r2SCAN+rVV10": 10.0, "rev-vdW-DF2": 9.4, "optB88-vdW": 11.0}, {"member": "2H-WSe2", "r2SCAN+rVV10": 8.8, "rev-vdW-DF2": 11.9, "optB88-vdW": 10.0}], "agreement": {"margin": 2.0, "all methods": {"on_each_member's_sign": {"agree": 3, "disagree": 0}, "on_each_pair's_order": {"agree": 0, "disagree": 0, "too_close_to_tell": 3}}, "rev-vdW-DF2 against r2SCAN+rVV10": {"on_each_member's_sign": {"agree": 3, "disagree": 0}, "on_each_pair's_order": {"agree": 0, "disagree": 0, "too_close_to_tell": 3}, "mean_difference": 0.4, "mean_absolute_difference_as_percent_of_the_mean_size": 16.6, "mean_absolute_difference_in_changes_between_members_as_percent_of_their_mean_size": null}, "optB88-vdW against r2SCAN+rVV10": {"on_each_member's_sign": {"agree": 3, "disagree": 0}, "on_each_pair's_order": {"agree": 1, "disagree": 0, "too_close_to_tell": 2}, "mean_difference": 1.13, "mean_absolute_difference_as_percent_of_the_mean_size": 11.3, "mean_absolute_difference_in_changes_between_members_as_percent_of_their_mean_size": null}}}]}